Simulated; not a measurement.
{"material": "F-43m ZnSe(110) on P6₃/mmc MoSe₂(0001)", "family": "junctions of semiconductors and insulators", "design": {"substrate": "MoSe2", "film": "ZnSe", "fit": 1}, "method": "One abrupt interface between two stoichiometric slabs in vacuum, at 0 K, with the film strained to the substrate. Each crystal was relaxed beforehand in r²SCAN+rVV10 in VASP. The learned potential PET-MAD ranked its faces and endings, and with D3 chose the arrangement, and but for a ferromagnet set the film's thinning and inner displacements and each slab's far face, which DFT holds as they are. r²SCAN+rVV10 in our DFT code (PAW, 480 eV, dipole correction) relaxed up to 6 Å on each side of the interface, and the same atoms of each slab alone, for up to three pairs of endings. The values are those of the pair with the highest work of separation less what its two cuts cost in the potential. Band edges are those of the unstrained bulk crystals in HSE06, plus any spin–orbit shift from r²SCAN in VASP, lined up by the atoms' potentials in each slab's middle, and followed to the interface along any field there.", "check_against_measurements": {"summary": "The valence offsets were compared with published measurements on 103 pairs, whatever face was measured, and the conduction offsets on 40, many of them derived from measured gaps. They were 0.91 and 0.93 eV off (root mean square). Half of the valence offsets were within 0.38 eV, but 19 missed by over 1 eV, and the worst by 3.9 eV. Sorted afterwards, those with a face that is said to be made neutral by a partly filled plane, or with a warning of a field, did no better than predicting no change, and those with a gap of over 6 eV were about 1.2 eV off. The work and the dipole are unchecked. About a fifth of the library was added after this comparison: most of its magnets, ordered alloys and semimetals, every crystal of over 24 atoms, and those with Pr, Nd or a noble gas.", "properties": {"valence offset": {"bar": "missed, with a mean error in a change of 0.92 eV, against a bar of 0.35 and 1.76 for predicting no change", "least_change_taken_as_resolved": "0.95 eV"}, "conduction offset": {"bar": "missed, with a mean error in a change of 0.70 eV, against a bar of 0.35 and 1.42 for predicting no change", "least_change_taken_as_resolved": "0.95 eV"}}}, "known_limit": "Our DFT code often warns that a k-mesh, which is shifted off Γ, lacks the crystal's symmetry. For 107 bulk crystals with that warning, the HSE06 gaps were within 0.1 eV of VASP's. Its effect on the slabs is untested.", "warnings": ["Nothing tests whether the two crystals would react, or whether this interface could be grown. Other faces, endings or oxygen contents can give very different values."], "substrate": {"formula": "MoSe2", "space_group": "P6_3/mmc", "lattice_lengths_A": [3.31, 3.31, 13.126], "face": "(0001)", "cells_in_the_ending": 1, "outer_planes_before_relaxing": "Se, Mo at 1.7 Å", "hse06_gap_eV": 1.4, "spin_orbit_coupling_included": true, "bare_ionisation_energy_eV": 5.4, "bare_electron_affinity_eV": 4.0}, "film": {"formula": "ZnSe", "space_group": "F-43m", "lattice_lengths_A": [5.645, 5.645, 5.645], "face": "(110)", "cells_in_the_ending": 1, "outer_planes_before_relaxing": "ZnSe, ZnSe at 2.0 Å", "hse06_gap_eV": 2.34, "spin_orbit_coupling_included": true, "bare_ionisation_energy_eV": 6.16, "bare_electron_affinity_eV": 3.82}, "fit": "4 cells of ZnSe(110) on 10 of MoSe₂(0001), with [001] along [1-100], in 94.9 Å² and 200 atoms; the film is strained by +3.7% and +1.6% in the plane and −1.4% along its normal", "values": {"valence_offset_eV": -0.75, "conduction_offset_eV": 0.19, "work_of_separation_J_per_m2": 0.24, "shortest_distance_across_A": 3.54, "interface_dipole_eV": 0.02, "alignment": "straddling (type I), with the lower conduction edge in MoSe₂ and the higher valence edge in MoSe₂"}, "standard_errors": {}, "definitions": {"valence_offset_eV": "The film's valence edge less the substrate's.", "conduction_offset_eV": "The film's conduction edge less the substrate's.", "work_of_separation_J_per_m2": "The energy to part the interface into two relaxed slabs, with the film still strained.", "shortest_distance_across_A": "The shortest distance between an atom of the substrate and one of the film.", "interface_dipole_eV": "How far joining raises the film's levels against the substrate's, from where a common vacuum level puts them."}, "search": ["the learned potential PET-MAD, with D3's dispersion, relaxed 32 placings, and has a work of separation of 0.28 J/m² for this one", "MoSe₂ ends, before relaxing and in one cell of its face, in Se, Mo at 1.7 Å", "ZnSe ends, before relaxing and in one cell of its face, in ZnSe, ZnSe at 2.0 Å"], "other_endings": [], "bonding": "shortest distance across 3.54 Å (Se–Se, the film's atom first); contacts within 1.17 times their covalent radii and 0.7 Å of both atoms' shortest: none", "structure": {"cell_A": [[0.0, 5.733, 0.0], [-16.55, 0.0, 0.0], [0.0, 0.0, 57.6]], "symbols": "Se Mo Se Se Mo Se Se Mo Se Se Mo Se Se Mo Se Se Mo Se Se Mo Se Se Mo Se Se Mo Se Se Mo Se Se Mo Se Se Mo Se Se Mo Se Se Mo Se Se Mo Se Se Mo Se Se Mo Se Se Mo Se Se Mo Se Se Mo Se Se Mo Se Se Mo Se Se Mo Se Se Mo Se Se Mo Se Se Mo Se Se Mo Se Se Mo Se Se Mo Se Se Mo Se Se Mo Se Se Mo Se Se Mo Se Se Mo Se Se Mo Se Se Mo Se Se Mo Se Se Mo Se Se Mo Se Se Mo Se Zn Se Zn Se Zn Se Zn Se Zn Se Zn Se Zn Se Zn Se Zn Se Zn Se Zn Se Zn Se Zn Se Zn Se Zn Se Zn Se Zn Se Zn Se Zn Se Zn Se Zn Se Zn Se Zn Se Zn Se Zn Se Zn Se Zn Se Zn Se Zn Se Zn Se Zn Se Zn Se Zn Se Zn Se Zn Se Zn Se Zn Se Zn Se Zn Se Zn Se", "substrate_atoms": 120, "positions_from_the_learned_potential_A": [[-11.58, 0.96, 6.72], [-13.24, 1.91, 8.37], [-11.58, 0.95, 10.02], [-13.24, 1.91, 13.31], [-11.58, 0.96, 14.96], [-13.24, 1.91, 16.62], [-11.58, 0.96, 19.87], [-13.24, 1.91, 21.53], [-11.58, 0.96, 23.19], [-13.24, 1.91, 26.49], [-11.58, 0.95, 28.14], [-13.24, 1.92, 29.78], [-13.24, 3.82, 6.72], [-14.89, 4.78, 8.37], [-13.24, 3.82, 10.02], [-14.89, 4.78, 13.31], [-13.24, 3.82, 14.96], [-14.89, 4.78, 16.62], [-13.24, 3.82, 19.87], [-14.89, 4.78, 21.53], [-13.24, 3.82, 23.19], [-14.89, 4.78, 26.48], [-13.24, 3.83, 28.13], [-14.9, 4.77, 29.8], [-8.27, 0.96, 6.72], [-9.93, 1.91, 8.37], [-8.27, 0.95, 10.02], [-9.93, 1.91, 13.31], [-8.27, 0.96, 14.96], [-9.93, 1.91, 16.62], [-8.27, 0.96, 19.87], [-9.93, 1.91, 21.53], [-8.27, 0.96, 23.19], [-9.93, 1.9, 26.48], [-8.27, 0.94, 28.14], [-9.93, 1.91, 29.79], [-9.93, 3.82, 6.72], [-11.58, 4.78, 8.37], [-9.93, 3.82, 10.02], [-11.58, 4.78, 13.31], [-9.93, 3.82, 14.96], [-11.58, 4.78, 16.62], [-9.93, 3.82, 19.87], [-11.58, 4.78, 21.53], [-9.93, 3.82, 23.19], [-11.58, 4.78, 26.48], [-9.93, 3.81, 28.13], [-11.57, 4.77, 29.79], [-4.96, 0.96, 6.72], [-6.62, 1.91, 8.37], [-4.96, 0.95, 10.02], [-6.62, 1.91, 13.31], [-4.96, 0.96, 14.96], [-6.62, 1.91, 16.62], [-4.96, 0.96, 19.87], [-6.62, 1.91, 21.53], [-4.96, 0.96, 23.19], [-6.62, 1.89, 26.48], [-4.96, 0.94, 28.14], [-6.62, 1.9, 29.8], [-6.62, 3.82, 6.72], [-8.27, 4.78, 8.37], [-6.62, 3.82, 10.02], [-8.27, 4.78, 13.31], [-6.62, 3.82, 14.96], [-8.27, 4.78, 16.62], [-6.62, 3.82, 19.87], [-8.27, 4.78, 21.53], [-6.62, 3.82, 23.19], [-8.27, 4.77, 26.48], [-6.62, 3.8, 28.12], [-8.26, 4.75, 29.78], [-1.65, 0.96, 6.72], [-3.31, 1.91, 8.37], [-1.65, 0.95, 10.02], [-3.31, 1.91, 13.31], [-1.66, 0.96, 14.96], [-3.31, 1.91, 16.62], [-1.66, 0.96, 19.87], [-3.31, 1.91, 21.53], [-1.66, 0.96, 23.19], [-3.31, 1.89, 26.48], [-1.65, 0.94, 28.14], [-3.3, 1.9, 29.8], [-3.31, 3.82, 6.72], [-4.96, 4.78, 8.37], [-3.31, 3.82, 10.02], [-4.96, 4.78, 13.31], [-3.31, 3.82, 14.96], [-4.96, 4.78, 16.62], [-3.31, 3.82, 19.87], [-4.96, 4.78, 21.53], [-3.31, 3.82, 23.19], [-4.96, 4.77, 26.48], [-3.31, 3.8, 28.12], [-4.96, 4.74, 29.77], [-14.89, 0.96, 6.72], [-16.55, 1.91, 8.37], [-14.89, 0.95, 10.02], [0.0, 1.91, 13.31], [-14.89, 0.96, 14.96], [0.0, 1.91, 16.62], [-14.89, 0.96, 19.87], [0.0, 1.91, 21.53], [-14.89, 0.96, 23.19], [-16.55, 1.9, 26.49], [-14.89, 0.95, 28.14], [-16.54, 1.92, 29.79], [-16.55, 3.82, 6.72], [-1.65, 4.78, 8.37], [-16.55, 3.82, 10.02], [-1.66, 4.78, 13.31], [0.0, 3.82, 14.96], [-1.66, 4.78, 16.62], [0.0, 3.82, 19.87], [-1.66, 4.78, 21.53], [0.0, 3.82, 23.19], [-1.65, 4.77, 26.48], [-16.55, 3.82, 28.13], [-1.67, 4.76, 29.78], [-9.03, 4.37, 50.29], [-11.09, 3.29, 50.88], [-6.95, 1.93, 48.87], [-9.02, 0.53, 48.8], [-9.02, 4.78, 46.82], [-6.95, 3.39, 46.85], [-6.96, 1.93, 44.87], [-9.02, 0.53, 44.87], [-9.02, 4.79, 42.9], [-6.96, 3.4, 42.9], [-6.96, 1.93, 40.94], [-9.02, 0.53, 40.94], [-9.02, 4.79, 38.97], [-6.96, 3.4, 38.97], [-6.95, 1.92, 37.02], [-9.02, 0.52, 36.99], [-9.02, 4.8, 34.99], [-6.96, 3.41, 35.03], [-6.97, 1.55, 33.5], [-9.04, 0.44, 32.99], [-13.16, 4.37, 50.29], [-15.23, 3.29, 50.88], [-11.09, 1.93, 48.87], [-13.16, 0.53, 48.8], [-13.16, 4.78, 46.82], [-11.09, 3.39, 46.85], [-11.09, 1.93, 44.87], [-13.16, 0.53, 44.87], [-13.16, 4.79, 42.9], [-11.09, 3.4, 42.9], [-11.09, 1.93, 40.94], [-13.16, 0.53, 40.94], [-13.16, 4.79, 38.97], [-11.09, 3.4, 38.97], [-11.09, 1.92, 37.02], [-13.16, 0.52, 36.99], [-13.16, 4.79, 34.99], [-11.09, 3.41, 35.03], [-11.11, 1.54, 33.52], [-13.17, 0.42, 32.98], [-0.75, 4.37, 50.29], [-2.82, 3.29, 50.88], [-15.23, 1.93, 48.87], [-0.75, 0.53, 48.8], [-0.75, 4.78, 46.82], [-15.23, 3.39, 46.85], [-15.23, 1.93, 44.87], [-0.75, 0.53, 44.87], [-0.75, 4.79, 42.9], [-15.23, 3.4, 42.9], [-15.23, 1.93, 40.94], [-0.75, 0.53, 40.94], [-0.75, 4.79, 38.97], [-15.23, 3.4, 38.97], [-15.23, 1.92, 37.02], [-0.75, 0.52, 36.99], [-0.75, 4.8, 34.99], [-15.23, 3.4, 35.03], [-15.23, 1.54, 33.52], [-0.74, 0.44, 32.99], [-4.89, 4.37, 50.29], [-6.96, 3.29, 50.88], [-2.82, 1.93, 48.87], [-4.89, 0.53, 48.8], [-4.88, 4.78, 46.82], [-2.82, 3.39, 46.85], [-2.82, 1.93, 44.87], [-4.89, 0.53, 44.87], [-4.89, 4.79, 42.9], [-2.82, 3.4, 42.9], [-2.82, 1.93, 40.94], [-4.89, 0.53, 40.94], [-4.89, 4.79, 38.97], [-2.82, 3.4, 38.97], [-2.82, 1.92, 37.02], [-4.89, 0.52, 36.99], [-4.88, 4.8, 34.99], [-2.82, 3.41, 35.03], [-2.81, 1.55, 33.51], [-4.89, 0.46, 33.0]], "relaxed_positions_A": [[-11.58, 0.96, 6.72], [-13.24, 1.91, 8.37], [-11.58, 0.95, 10.02], [-13.24, 1.91, 13.31], [-11.58, 0.96, 14.96], [-13.24, 1.91, 16.62], [-11.58, 0.96, 19.87], [-13.24, 1.91, 21.53], [-11.58, 0.96, 23.19], [-13.24, 1.91, 26.45], [-11.58, 0.95, 28.11], [-13.24, 1.93, 29.76], [-13.24, 3.82, 6.72], [-14.89, 4.78, 8.37], [-13.24, 3.82, 10.02], [-14.89, 4.78, 13.31], [-13.24, 3.82, 14.96], [-14.89, 4.78, 16.62], [-13.24, 3.82, 19.87], [-14.89, 4.78, 21.53], [-13.24, 3.82, 23.19], [-14.89, 4.78, 26.45], [-13.24, 3.83, 28.1], [-14.9, 4.77, 29.77], [-8.27, 0.96, 6.72], [-9.93, 1.91, 8.37], [-8.27, 0.95, 10.02], [-9.93, 1.91, 13.31], [-8.27, 0.96, 14.96], [-9.93, 1.91, 16.62], [-8.27, 0.96, 19.87], [-9.93, 1.91, 21.53], [-8.27, 0.96, 23.19], [-9.93, 1.9, 26.46], [-8.27, 0.94, 28.12], [-9.93, 1.92, 29.76], [-9.93, 3.82, 6.72], [-11.58, 4.78, 8.37], [-9.93, 3.82, 10.02], [-11.58, 4.78, 13.31], [-9.93, 3.82, 14.96], [-11.58, 4.78, 16.62], [-9.93, 3.82, 19.87], [-11.58, 4.78, 21.53], [-9.93, 3.82, 23.19], [-11.58, 4.78, 26.45], [-9.93, 3.82, 28.1], [-11.58, 4.77, 29.77], [-4.96, 0.96, 6.72], [-6.62, 1.91, 8.37], [-4.96, 0.95, 10.02], [-6.62, 1.91, 13.31], [-4.96, 0.96, 14.96], [-6.62, 1.91, 16.62], [-4.96, 0.96, 19.87], [-6.62, 1.91, 21.53], [-4.96, 0.96, 23.19], [-6.62, 1.89, 26.46], [-4.96, 0.94, 28.12], [-6.62, 1.9, 29.77], [-6.62, 3.82, 6.72], [-8.27, 4.78, 8.37], [-6.62, 3.82, 10.02], [-8.27, 4.78, 13.31], [-6.62, 3.82, 14.96], [-8.27, 4.78, 16.62], [-6.62, 3.82, 19.87], [-8.27, 4.78, 21.53], [-6.62, 3.82, 23.19], [-8.27, 4.77, 26.44], [-6.62, 3.81, 28.1], [-8.27, 4.76, 29.76], [-1.65, 0.96, 6.72], [-3.31, 1.91, 8.37], [-1.65, 0.95, 10.02], [-3.31, 1.91, 13.31], [-1.66, 0.96, 14.96], [-3.31, 1.91, 16.62], [-1.66, 0.96, 19.87], [-3.31, 1.91, 21.53], [-1.66, 0.96, 23.19], [-3.31, 1.89, 26.46], [-1.65, 0.94, 28.12], [-3.3, 1.9, 29.77], [-3.31, 3.82, 6.72], [-4.96, 4.78, 8.37], [-3.31, 3.82, 10.02], [-4.96, 4.78, 13.31], [-3.31, 3.82, 14.96], [-4.96, 4.78, 16.62], [-3.31, 3.82, 19.87], [-4.96, 4.78, 21.53], [-3.31, 3.82, 23.19], [-4.96, 4.77, 26.44], [-3.31, 3.81, 28.1], [-4.96, 4.75, 29.76], [-14.89, 0.96, 6.72], [-16.55, 1.91, 8.37], [-14.89, 0.95, 10.02], [0.0, 1.91, 13.31], [-14.89, 0.96, 14.96], [0.0, 1.91, 16.62], [-14.89, 0.96, 19.87], [0.0, 1.91, 21.53], [-14.89, 0.96, 23.19], [-16.55, 1.91, 26.45], [-14.89, 0.95, 28.11], [-16.54, 1.92, 29.76], [-16.55, 3.82, 6.72], [-1.65, 4.78, 8.37], [-16.55, 3.82, 10.02], [-1.66, 4.78, 13.31], [0.0, 3.82, 14.96], [-1.66, 4.78, 16.62], [0.0, 3.82, 19.87], [-1.66, 4.78, 21.53], [0.0, 3.82, 23.19], [-1.65, 4.77, 26.45], [-16.55, 3.82, 28.1], [-1.66, 4.76, 29.76], [-9.03, 4.37, 50.28], [-11.09, 3.29, 50.88], [-6.95, 1.93, 48.87], [-9.02, 0.54, 48.8], [-9.02, 4.79, 46.82], [-6.95, 3.39, 46.85], [-6.96, 1.93, 44.87], [-9.02, 0.54, 44.87], [-9.02, 4.8, 42.9], [-6.96, 3.4, 42.9], [-6.96, 1.93, 40.93], [-9.02, 0.54, 40.93], [-9.02, 4.8, 38.97], [-6.96, 3.4, 38.97], [-6.95, 1.92, 37.02], [-9.02, 0.52, 36.99], [-9.02, 4.8, 34.98], [-6.96, 3.41, 35.04], [-6.96, 1.55, 33.52], [-9.03, 0.44, 32.98], [-13.16, 4.37, 50.28], [-15.23, 3.29, 50.88], [-11.09, 1.93, 48.87], [-13.16, 0.54, 48.8], [-13.16, 4.79, 46.82], [-11.09, 3.39, 46.85], [-11.09, 1.93, 44.87], [-13.16, 0.54, 44.87], [-13.16, 4.8, 42.9], [-11.09, 3.4, 42.9], [-11.09, 1.93, 40.93], [-13.16, 0.54, 40.93], [-13.16, 4.8, 38.97], [-11.09, 3.4, 38.97], [-11.09, 1.92, 37.02], [-13.16, 0.52, 36.99], [-13.16, 4.79, 34.98], [-11.09, 3.41, 35.04], [-11.1, 1.53, 33.53], [-13.16, 0.42, 32.97], [-0.75, 4.37, 50.28], [-2.82, 3.29, 50.88], [-15.23, 1.93, 48.87], [-0.75, 0.54, 48.8], [-0.75, 4.79, 46.82], [-15.23, 3.39, 46.85], [-15.23, 1.93, 44.87], [-0.75, 0.54, 44.87], [-0.75, 4.8, 42.9], [-15.23, 3.4, 42.9], [-15.23, 1.93, 40.93], [-0.75, 0.54, 40.93], [-0.75, 4.8, 38.97], [-15.23, 3.4, 38.97], [-15.23, 1.92, 37.02], [-0.75, 0.52, 36.99], [-0.75, 4.8, 34.98], [-15.23, 3.41, 35.04], [-15.23, 1.53, 33.54], [-0.74, 0.44, 32.98], [-4.89, 4.37, 50.28], [-6.96, 3.29, 50.88], [-2.82, 1.93, 48.87], [-4.89, 0.54, 48.8], [-4.88, 4.79, 46.82], [-2.82, 3.39, 46.85], [-2.82, 1.93, 44.87], [-4.89, 0.54, 44.87], [-4.89, 4.8, 42.9], [-2.82, 3.4, 42.9], [-2.82, 1.93, 40.93], [-4.89, 0.54, 40.93], [-4.89, 4.8, 38.97], [-2.82, 3.4, 38.97], [-2.82, 1.92, 37.02], [-4.89, 0.52, 36.99], [-4.89, 4.8, 34.98], [-2.82, 3.41, 35.04], [-2.81, 1.54, 33.52], [-4.89, 0.45, 32.99]], "largest_force_eV_per_A": 0.033}, "run_times": ["structure search with the learned potential PET-MAD and D3 (200 atoms): 282 s on 16 vCPUs (AMD EPYC).", "r²SCAN+rVV10 potentials and edges of a bulk crystal in our DFT code, 2 runs (2 to 6 atoms): 5 s each on 16 vCPUs (AMD EPYC, Intel Xeon).", "HSE06 band edges of a bulk crystal in our DFT code, 2 runs (2 to 6 atoms): 6 to 9 s each on 16 vCPUs (AMD EPYC).", "r²SCAN+rVV10 relaxation of a slab in our DFT code, 3 runs (80 to 200 atoms): 94 to 775 s each on 16 vCPUs (AMD EPYC, Intel Xeon).", "r²SCAN+rVV10 single point of a slab in our DFT code, 3 runs (80 to 200 atoms): 89 to 511 s each on 16 vCPUs (AMD EPYC)."]}